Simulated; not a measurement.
{"what": "One O atom of 5 eV hits bare Cu(111), along the normal, as an ion from a plasma would", "aimed_at": "a point 0.1 Å from the highest Cu atom", "series": "Other records change one of the energy, the projectile, the angle, the aim and the surface.", "method": "Born–Oppenheimer dynamics on r²SCAN forces from plane-wave PAW DFT in VASP, at a cutoff of 400 eV, with the PAW files Cu and O_GW_new, the Γ point, Gaussian smearing of 0.2 eV and no dipole correction. Our script moved the atoms by velocity Verlet, with a varying time step. The slab was relaxed in r²SCAN, to forces of 0.03 eV/Å, and starts at rest, with no thermal or zero-point motion. The O arrives as a neutral atom with 5 eV far from the surface, and stands for an ion that has been neutralised on its way in. It starts 1.0 Å beyond a bond's length, without spin, which the metal would soon quench, and at the speed that gives the total energy of the spin-polarised atom far away. The atoms at the slab's back are on weak springs, with friction and a mass of at least 16 daltons, so that they take up the shock as a deep solid would. Atoms over 5.2 Å to the side of the first contact have a weaker friction, which takes up what would have spread sideways, unless the projectile has touched them or they're off their sites. Spin-polarised states are tried as atoms come loose, but only for H and for those with two or more unpaired electrons when free, and not always for fast ones, which can be taken out from 1 Å beyond a bond's length. If a trial's state is lower, and the atom or group that gains the moment is loose, that gets the difference back as motion, having been pulled back by too high a state. Otherwise the difference is lost. Whatever comes clear of the slab is taken out of the cell, and its energy is corrected for the rest of its way by calculating it and the slab apart. The run ends 60 fs after the last atom had 1 eV or was on its way out, or at a limit of time or steps. It goes on for up to 510 fs after the hardest collision while a halogen, or a projectile heavier than He, is driven in and most of the energy is potential, since it may then rebound. If a bond has changed, an atom other than H is over 2 Å from its place, or the slab has gained or lost an atom, it's then relaxed with its back held, which is a sudden quench. Any fall to another spin state that VASP made by itself, between trials, counts in the total's error.", "surface": "The slab was cut from the bulk crystal, with 5 atomic layers. The lowest 2 are held at the bulk's places. For this impact it was repeated sideways, to 2.58 times the area. The cell is Cu₁₅₅, over 170 Å², and 8.2 Å thick. Here only 31 atoms count as its back, and the rest are free.", "known_errors": "This is one trajectory, and no yield or mean. The first collision changes smoothly with the aim and the energy, but what leaves and what damage stays can change wholly with a shift of a few tenths of an Å, as a real surface's vibrations would bring. The surface is undamaged, where one under a plasma is soon disordered. The electrons stay in their ground state, so an ion's neutralisation energy and any heating of the electrons are left out. The usual cells' sizes and frictions were tested with the learned potential NEP89 and a ZBL repulsion, on 780 impacts of Ar at 25 to 75 eV on 13 surfaces, against cells of about 800 to 1,500 atoms, which for the amorphous ones were wider but no deeper. The projectile's fate was the same in 97%, and the energy that it kept differed by a mean 0.4% of the impact's. Where either cell lost an atom off its top, both lost as many in about 70%. The counts of broken bonds differed by 28% of their mean. This sort of impact hasn't been checked against measurements.", "doubts": ["Some of these results are doubtful; see the notes after them."], "depths": "Depths count down from the host's top, which is the highest atom of its own elements in the slab at rest, outside any loose molecule, and are negative above that. Bonds are judged by distance.", "first_atoms_near_the_line_of_flight_in_r²SCAN": [{"atom": "Cu", "depth_Å": 0.0, "off_the_line_by_Å": 0.1, "bonded_to": "9 Cu", "its_shortest_bond_Å": 2.51, "Bader_charge_e": -0.03}, {"atom": "Cu", "depth_Å": 2.08, "off_the_line_by_Å": 1.36, "bonded_to": "12 Cu", "its_shortest_bond_Å": 2.52, "Bader_charge_e": 0.03}, {"atom": "Cu", "depth_Å": 2.08, "off_the_line_by_Å": 1.47, "bonded_to": "12 Cu", "its_shortest_bond_Å": 2.52, "Bader_charge_e": 0.03}, {"atom": "Cu", "depth_Å": 2.08, "off_the_line_by_Å": 1.53, "bonded_to": "12 Cu", "its_shortest_bond_Å": 2.51, "Bader_charge_e": 0.03}], "the_hardest_collision": {"about": "The step with the greatest force on the projectile, before anything had left. Its potential energy counts from the slab at rest and the projectile far away, and is a single point in each method on r²SCAN's structures. ", "fs": 21.5, "depth_Å": -1.27, "nearest_atom": "Cu", "distance_Å": 1.26, "r²SCAN_force_eV_per_Å": 43.8, "the_projectile's_kinetic_energy_eV": 0.25, "potential_energy_eV": {"r²SCAN": 3.84, "r²SCAN+rVV10": 3.74, "PBEsol": 3.04, "RPBE": 4.26}, "the_methods'_spread": "1.22 eV, which is 24% of the impact's energy"}, "starting_structure": {"about": "36 atoms at and beneath the first contact, relaxed in r²SCAN. All places are in Cartesian Å, with x and y from the aim, and z from the host's top. The line of flight crosses x = y = 0 at z = 0.00.", "cell": [[13.081, 5.035, 0.0], [-10.901, 8.811, 0.0], [0.0, 0.0, 22.2]], "atoms": ["Cu -0.09 -0.03 0.00", "Cu 2.09 1.22 0.00", "Cu 2.09 -1.29 0.00", "Cu -0.09 2.49 0.00", "Cu -0.09 -2.56 0.00", "Cu -2.28 1.22 0.00", "Cu -2.27 -1.29 0.00", "Cu 4.27 -0.04 0.00", "Cu 2.09 3.74 0.00", "Cu 2.09 -3.81 0.00", "Cu -2.27 3.74 0.00", "Cu -2.28 -3.81 0.00", "Cu -4.45 -0.04 0.00", "Cu 4.27 2.48 0.00", "Cu 4.28 -2.56 0.00", "Cu -0.09 5.00 0.00", "Cu -0.09 -5.07 0.00", "Cu -4.45 2.49 0.00", "Cu 1.36 -0.03 -2.08", "Cu -0.82 1.22 -2.08", "Cu -0.82 -1.29 -2.08", "Cu 1.36 2.49 -2.08", "Cu 1.37 -2.55 -2.08", "Cu -3.00 -0.03 -2.08", "Cu 3.55 1.23 -2.08", "Cu 3.54 -1.29 -2.08", "Cu -0.82 3.75 -2.08", "Cu -0.81 -3.81 -2.08", "Cu -3.00 2.49 -2.08", "Cu -3.00 -2.55 -2.08", "Cu 0.64 1.23 -4.15", "Cu 0.64 -1.29 -4.16", "Cu -1.54 -0.03 -4.16", "Cu 2.82 -0.04 -4.15", "Cu -1.55 2.49 -4.16", "Cu -1.55 -2.55 -4.15"]}, "notes_on_the_results": {"doubts": ["At its start the potential energy was already 0.51 eV (10% of the impact's energy) above that of the slab and the projectile apart, as it lacked its spin."]}, "run_times": ["r²SCAN relaxation in VASP (155 atoms): 2,697 s on 32 vCPUs (Intel Xeon).", "single points of a free atom or molecule in VASP, in several spin states (r²SCAN) (1 atoms): 85 s on 16 vCPUs (AMD EPYC).", "a leg of a r²SCAN trajectory in VASP, 2 runs (156 atoms): 8,319 to 12,149 s each on 32 vCPUs (AMD EPYC).", "single points in VASP (r²SCAN, r²SCAN+rVV10, PBEsol, RPBE), 2 runs (155 to 156 atoms): 1,075 to 1,386 s each on 32 vCPUs (AMD EPYC).", "single points of a free atom or molecule in VASP, in several spin states (r²SCAN, r²SCAN+rVV10, PBEsol, RPBE) (1 atoms): 234 s on 16 vCPUs (AMD EPYC).", "r²SCAN single point in VASP, with Bader's charges by critic2 (155 atoms): 992 s on 32 vCPUs (Intel Xeon)."]}